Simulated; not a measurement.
{"title": "Ordered monolayers of R–NH₂ (R = phenyl) on bare tetragonal W₂N(001), of the β-Mo₂N type, with an N-rich top layer", "method": "Plane-wave PAW DFT in VASP 6.6.1, at 0 K with no vibrations. rev-vdW-DF2 relaxed the structures, and r²SCAN+rVV10, optB88-vdW and BEEF-vdW are single points on those. The three vdW-DFs use VASP's recommended PAW datasets at 500 eV, and r²SCAN+rVV10 harder ones at 600 eV. The single points have real-space projectors, a dipole correction and on a metal a finer mesh of k-points than the relaxations. Smearing is Gaussian, of 0.15 eV on a metal and otherwise 0.03, and energies are extrapolated to none. At each density, rigid molecules with extended chains were packed from random starts, the learned potential PET-MAD-S with D3 relaxed and varied the best of those, and DFT relaxed the lowest few. The free molecule is the lowest of up to four conformers, with its chain extended. Further searches started with a ring lying flat on the face, and at each density also with an upright molecule beside it. That one was free to leave the face.", "known_errors": "This kind of calculation missed our marks against measured monolayers, each of which was compared at its measured density, or else at the one with the lowest energy per molecule. For 33 layers the change of work function was off by 0.5 to 0.6 eV (69 to 87%, by the functional), mostly too negative, which is about as poor as guessing one value. Only 8 of those were measured from a clean face, and there rev-vdW-DF2 was off by 0.4 eV (56%). The tilts of 22 were off by 23° (109%), mostly too large. The thicknesses of 13 were off by 18%, and the densities of 18 by 19%, both mostly too small. The energies are unchecked. A second, harder search of 55 random layers found a packing over 0.1 eV lower for 3 of them, by up to 0.3 eV (16%). It moved their changes of work function, which depend strongly on the packing, by about 0.14 eV (12%) on average, and by up to 1.6 eV. Finer k-points moved 16 layers' energies by at most 0.02 eV (0.3% on average). The layer is a perfect crystal with at most three molecules in its cell, on a flat face. So small a cell can space the heads unevenly, which overstates a layer's crowding. A real layer has disordered chains, domains and pinholes, and may rebuild the face, as thiolates do on Cu, Ag and Au by binding adatoms. The search started from the stated form of the head, with acidic protons free to move, so another form may be lower. No barrier to forming the layer, or to its falling apart, was calculated. The energies leave out the entropy that a gas loses on binding, and any solvent, so they don't by themselves say which density forms. ", "face": {"name": "bare tetragonal W₂N(001), of the β-Mo₂N type, with an N-rich top layer", "made": "The slab was cut from the bulk crystal, with 4 atomic layers. The lowest 2 are held at the bulk's places. A wide search with a learned potential then found this form, in which the second layer's N have moved up into the top one. In rev-vdW-DF2, in our DFT code and a larger cell, it's 2.9 eV per nm² lower than the relaxed cut. It keeps the lattice constants of r²SCAN+rVV10, and was relaxed again in each layer's own cell.", "caveat": "This ordered crystal is a model of the cubic phase, whose N atoms are disordered. In r²SCAN+rVV10 this slab can have weak magnetic moments, which may be an artefact of the functional. The values here are with no spin. A layer may bind the face as it was cut so much more strongly as to undo this form, which the search didn't try."}, "molecule": {"formula": "C₆H₇N", "smiles": "Nc1ccccc1", "R": "phenyl"}, "equation": "R–NH₂ → RNH₂*", "notation": "* marks what is on the face, and a negative energy is downhill from the clean face and the gas. A tilt is from the face's normal, and the thickness runs from the clean face's highest atom to each molecule's highest, both other than H, and is averaged over the cell's molecules. The change of work function is that of the vacuum level over the face, against that under the slab.", "layers": [{"molecules_per_nm²": 3.64, "area_per_molecule_Å²": 27.5, "molecules_in_the_cell": 2, "k_points": "5×7", "energy_of_the_equation_per_molecule_eV": {"rev-vdW-DF2": -1.46, "r²SCAN+rVV10": -1.65, "optB88-vdW": -1.59, "BEEF-vdW": -0.91}, "energy_per_area_in_rev-vdW-DF2_eV_per_nm²": -5.3, "change_of_work_function_eV": {"rev-vdW-DF2": -1.52, "r²SCAN+rVV10": -1.45, "optB88-vdW": -1.51, "BEEF-vdW": -1.48}, "work_function_of_the_clean_slab_eV": {"rev-vdW-DF2": 4.01, "r²SCAN+rVV10": 3.65, "optB88-vdW": 4.02, "BEEF-vdW": 3.97}, "tilt_of_each_tail_degrees": [47, 52], "thickness_Å": 4.6, "each_molecule's_bonds_to_the_face_Å": ["N–W 2.31", "N–W 2.28"], "packings_relaxed_with_the_potential": 80, "DFT's_other_packings_above_it_eV_per_molecule": [0.0, 0.03]}], "structure_of_one_layer": {"molecules_per_nm²": 3.64, "cell_Å": [[-3.026, 9.077, 0.0], [-6.051, 0.0, 0.0], [0.0, 0.0, 30.0]], "atoms_Å": ["W -6.05 3.03 1.00 held", "N -1.51 1.51 1.14 held", "W 0.00 0.00 1.29 held", "W -4.54 1.51 2.96 held", "N -3.03 0.00 3.10 held", "W -7.56 7.56 3.25 held", "W -6.07 0.00 5.07", "W -2.99 6.01 5.18", "W -7.56 7.64 6.99", "W -4.48 7.52 7.00", "N -3.05 3.04 7.19", "N -2.96 5.99 7.31", "W -3.03 -0.00 1.00 held", "N -7.56 7.56 1.14 held", "W -6.05 6.05 1.29 held", "W -4.54 7.56 2.96 held", "N -3.03 6.05 3.10 held", "W -4.54 4.54 3.25 held", "W -6.05 6.06 5.09", "W -6.02 3.01 5.16", "W -4.61 4.54 7.01", "W -7.47 4.45 7.00", "N -6.10 0.02 7.19", "N -5.98 2.90 7.32", "W -3.03 6.05 1.00 held", "N -4.54 4.54 1.14 held", "W -3.03 3.03 1.29 held", "W -1.51 4.54 2.96 held", "N -6.05 3.03 3.10 held", "W -1.51 1.51 3.25 held", "W -3.03 3.03 5.08", "W -2.99 -0.03 5.15", "W -1.53 1.56 7.01", "W -4.48 1.40 6.98", "N -6.08 6.08 7.20", "N -5.94 9.04 7.32", "N -4.46 4.29 9.30", "C -5.37 4.85 10.25", "C -6.65 4.30 10.41", "C -7.51 4.85 11.38", "C -7.12 5.93 12.16", "C -5.84 6.49 11.99", "C -4.97 5.94 11.03", "H -3.50 4.58 9.48", "H -4.48 3.25 9.35", "H -6.94 3.42 9.83", "H -8.49 4.40 11.54", "H -7.79 6.35 12.92", "H -5.52 7.33 12.60", "H -3.96 6.33 10.93", "N -7.47 7.57 9.27", "C -7.70 8.71 10.10", "C -6.65 9.59 10.40", "C -6.86 10.66 11.27", "C -8.12 10.87 11.85", "C -9.18 10.03 11.50", "C -8.98 8.96 10.62", "H -6.52 7.20 9.42", "H -8.12 6.81 9.49", "H -5.67 9.42 9.95", "H -6.03 11.32 11.52", "H -8.28 11.69 12.54", "H -10.17 10.19 11.92", "H -9.81 8.31 10.33"]}, "run_times": ["rev-vdW-DF2 relaxation of a molecule in VASP, with the learned potential PET-MAD-S choosing the steps (14 atoms): 173 s on 32 vCPUs (AMD EPYC).", "single points of a molecule in VASP, in rev-vdW-DF2, optB88-vdW, BEEF-vdW (14 atoms): 214 s on 32 vCPUs (AMD EPYC).", "single points of a molecule in VASP, in r²SCAN+rVV10 (14 atoms): 139 s on 32 vCPUs (AMD EPYC).", "search over packings with the learned potential PET-MAD-S and D3, 3 runs (64 atoms): 401 to 542 s each on 32 vCPUs (AMD EPYC).", "rev-vdW-DF2 relaxation in VASP, with the learned potential PET-MAD-S choosing the steps, 3 runs (64 atoms): 2,488 to 3,301 s each on 32 vCPUs (AMD EPYC, Intel Xeon).", "rev-vdW-DF2 relaxation in VASP, with the learned potential PET-MAD-S choosing the steps, 2 runs (36 atoms): 3,156 to 3,275 s each on 16 vCPUs (AMD EPYC, Intel Xeon).", "single points in VASP, in rev-vdW-DF2, optB88-vdW, BEEF-vdW (64 atoms): 2,271 s on 32 vCPUs (Intel Xeon).", "single points in VASP, in r²SCAN+rVV10, 2 runs (36 to 64 atoms): 2,584 to 3,524 s each on 32 vCPUs (AMD EPYC).", "single points in VASP, in rev-vdW-DF2, with spin (64 atoms): 1,335 s on 32 vCPUs (AMD EPYC).", "single points in VASP, in rev-vdW-DF2, optB88-vdW, BEEF-vdW (36 atoms): 1,908 s on 16 vCPUs (Intel Xeon)."]}